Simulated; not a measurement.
{"property": "how strain changes a point defect's energies", "host": "monoclinic HfO2", "formula": "HfO2", "defect": "Sr on a site of Hf paired with an interstitial H", "symbol": "Sr_Hf–H_i", "method": "Plane-wave PAW DFT, in a supercell of 144 sites with one k-point away from Γ, Gaussian smearing of 0.01 eV and no symmetry, at 0 K and without vibrations, dispersion or spin–orbit coupling. Each charge starts from its own lowest site, structure and spin, which a search of many sites, rebonded shapes and random moves had found in r²SCAN and HSE06, without strain and with an older build. HSE06 relaxed the atoms to 0.005 eV/Å without strain, and to 0.01 at each strain of the series. DD-r²SCAN and r²SCAN each moved the atoms again, without strain. Each method has its own lattice and elastic constants, and its cutoff's middle is 510 eV in HSE06, 570 eV in DD-r²SCAN and 570 eV in r²SCAN. DD-r²SCAN is a dielectric-dependent global hybrid on r²SCAN, whose 22.0% of exact exchange is the inverse of r²SCAN's optical permittivity. Each relaxed cell was searched for lower electronic states. A strained one starts from the unstrained structure and magnetic order, so another form may come lower under strain. Dipoles come from the stress less the perfect supercell's, averaged over the defect's own symmetry. Charged formation energies have Kumagai and Oba's correction, with r²SCAN's static permittivity and its slope in the strain. Their dipoles take the band edge's own slope, in place of the program's estimated offset.", "known_error": "Against measurements, and as a share of their mean size, HSE06 missed the volumes of 12 dopants in Si, Ge, GaAs and diamond by 20% on average, the pressure shifts of 16 levels in Si, Ge, GaAs and InP by 19%, and the traceless dipoles of 6 defects in Si and diamond by 26%, with every clear sign right. Most of those levels' shifts are largely the band's own. No other host was checked, and so no oxide or nitride.", "definitions": "Strain and stress are positive in tension. The conventional cell's a lies along x and its b in the plane of x and y, and tensors are listed as xx, yy, zz, yz, xz and xy. The elastic dipole is minus the formation energy's slope in the strain, with the atoms' chemical potentials fixed. The relaxation volume is that energy's slope in the pressure, where 1 Å³ is 6.24 meV/GPa. It's the crystal's change of volume at a fixed number of sites. An atom's listed neighbours are only its nearest, and may leave out bonds that are over about a tenth longer. A charged defect's values depend on where its electrons go, and have the Fermi level tied to the valence band's top unless they name the conduction band. Where a strain splits either edge, dipoles and slopes take its mean, while the series takes the highest valence state and the lowest conduction one. Under biaxial strain the crystal is a film on the named plane with a free face, and under uniaxial stress a bar along the named direction with free sides, both by linear elasticity. The values hold only for the printed form and its copies under the host's symmetry. Any form on an unlike site or along an unlike bond wasn't strained, though it can lie close in energy and have slopes of the other sign.", "notes": ["At the charge -3: In the search this pair lay above its separated parts at every Fermi level, so it isn't bound, and would last only while they can't move.", "By the search it can also take the charge +1 and +2, at which it wasn't strained.", "At a biaxial strain of -2% in HSE06, the charge -3 may have changed its form, as an atom moved 0.71 Å and its energy is 80 meV lower than the stresses account for."], "host_crystal": {"space_group": "P2_1/c", "a_b_c_Å": {"HSE06": [5.127, 5.174, 5.302], "DD-r²SCAN": [5.102, 5.164, 5.274], "r²SCAN": [5.113, 5.182, 5.295]}, "β_in_HSE06_degrees": 99.6, "volume_per_atom_Å3": {"HSE06": 11.56, "DD-r²SCAN": 11.42, "r²SCAN": 11.53}, "bulk_modulus_GPa": {"HSE06": 209, "DD-r²SCAN": 202, "r²SCAN": 195}, "elastic_constants_in_HSE06_GPa": {"C11": 358, "C12": 180, "C13": 107, "C15": 45, "C22": 421, "C23": 174, "C25": -9, "C33": 305, "C35": 2, "C44": 97, "C46": -11, "C55": 101, "C66": 141}, "band_gap_eV": {"HSE06": 5.72, "DD-r²SCAN": 6.59, "r²SCAN": 4.59}, "gap_under_pressure_meV_per_GPa": {"HSE06": 0.4, "DD-r²SCAN": 7.8, "r²SCAN": 5.4}, "dipole_to_add_per_unit_charge_for_the_conduction_band_in_HSE06_eV": [0.9, 1.7, -2.1, 0.0, -2.7, 0.0]}, "states": [{"charge": -1, "net_spin_μB": 0, "structure_in_HSE06": {"point_group_within_0.1_Å": "1", "in_words": "One Sr has 7 O at 2.26 to 2.46 Å, and lies on a site of Hf, which in the perfect crystal has 7 neighbours at a mean 2.15 Å. One H lies between the sites, with 1 O at 0.97 Å. The host's other largest moves are O by 0.33 Å.", "nearest_atoms_Å": ["Sr -0.37 1.33 0.03", "H 0.38 -1.31 -0.05", "O 0.79 -0.61 -0.58", "O 1.65 2.27 0.39", "O -1.16 2.83 -1.53", "O -1.62 2.89 1.33", "O 0.45 0.49 2.14", "O -2.08 -0.01 1.16", "O -1.54 0.05 -1.72"]}, "Bader_charges_and_volumes_in_HSE06": "Sr +1.59 e and 14.0 Å³; H +0.59 e and 1.7 Å³; the perfect host's Hf +2.77 e and 9.8 Å³; the perfect host's O -1.39 e and 12.5 Å³", "elastic_dipole_eV": {"HSE06": [23.7, 20.5, 13.1, 0.9, 2.5, -3.8], "DD-r²SCAN": [24.2, 21.0, 13.3, 0.9, 2.8, -3.9], "r²SCAN": [23.5, 20.4, 12.9, 0.9, 2.9, -3.8]}, "relaxation_volume_Å3": {"HSE06": 13.7, "DD-r²SCAN": 14.0, "r²SCAN": 14.1}, "relaxation_volume_with_the_Fermi_level_at_the_conduction_band_Å3": {"HSE06": 13.7, "DD-r²SCAN": 12.7, "r²SCAN": 13.2}, "slopes_of_the_formation_energy": {"meV_per_%_of_biaxial_strain": {"(0 0 1)": {"HSE06": -313, "DD-r²SCAN": -317, "r²SCAN": -307}}, "meV_per_%_of_strain_under_uniaxial_stress": {"[1 0 0]": {"HSE06": -129, "DD-r²SCAN": -133, "r²SCAN": -129}}}}, {"charge": -3, "net_spin_μB": 0, "structure_in_HSE06": {"point_group_within_0.1_Å": "1", "in_words": "One Sr has 7 O at 2.27 to 2.50 Å and 1 Hf at 3.28 Å, and lies 0.17 Å from a site of Hf, which in the perfect crystal has 7 neighbours at a mean 2.15 Å. One H lies between the sites, with 2 Hf at 2.05 Å, 4 O at 2.25 to 2.32 Å and 1 Sr at 2.74 Å. One O has 2 Hf at 1.95 to 2.04 Å, 1 Sr at 2.32 Å and 1 H at 2.32 Å, and lies 0.74 Å from a site of O, which in the perfect crystal has 3 neighbours at a mean 2.08 Å.", "nearest_atoms_Å": ["Sr -1.36 -0.64 0.04", "O 0.15 0.91 0.87", "H 1.19 -0.23 -0.87", "Hf 1.40 1.75 -0.38", "Hf 1.82 -0.31 -2.81", "Hf 0.95 -0.25 2.33", "O 2.60 -1.87 -1.54", "O 3.16 0.77 -1.34", "O 0.74 1.38 -2.38", "O -0.29 -2.53 -0.66", "O -2.24 0.89 -1.49", "O -0.63 -1.47 2.16", "O -2.74 0.93 1.37", "O -2.69 -1.88 -1.67", "O -3.16 -1.94 1.19"]}, "Bader_charges_and_volumes_in_HSE06": "Sr +1.58 e and 14.0 Å³; H -0.57 e and 6.7 Å³; O -1.34 e and 12.2 Å³", "elastic_dipole_eV": {"HSE06": [28.8, 20.0, 16.2, -1.2, 1.2, -3.8], "DD-r²SCAN": [30.6, 19.9, 20.6, -1.3, 1.5, -3.8], "r²SCAN": [29.4, 19.5, 19.3, -1.3, 1.6, -3.7]}, "relaxation_volume_Å3": {"HSE06": 16.5, "DD-r²SCAN": 19.3, "r²SCAN": 19.0}, "relaxation_volume_with_the_Fermi_level_at_the_conduction_band_Å3": {"HSE06": 16.3, "DD-r²SCAN": 15.6, "r²SCAN": 16.4}, "slopes_of_the_formation_energy": {"meV_per_%_of_biaxial_strain": {"(0 0 1)": {"HSE06": -335, "DD-r²SCAN": -304, "r²SCAN": -300}}, "meV_per_%_of_strain_under_uniaxial_stress": {"[1 0 0]": {"HSE06": -185, "DD-r²SCAN": -203, "r²SCAN": -192}}}}], "levels": [{"transition": "(-1/-3)", "above_the_valence_band_eV": {"HSE06": 4.49, "DD-r²SCAN": 4.95, "r²SCAN": 3.65}, "growth_of_its_distance_from_the_valence_band_meV_per_GPa": {"HSE06": 9, "DD-r²SCAN": 17, "r²SCAN": 15}, "growth_of_its_distance_from_the_conduction_band_meV_per_GPa": {"HSE06": -8, "DD-r²SCAN": -9, "r²SCAN": -10}}], "agreement_of_the_methods": "Each of the defect's volumes and slopes has 3 methods. Of the 10 that aren't close to zero, they agree on every sign, and their range is a median 8% of the largest size. They agree on the order of the charges' volumes.", "series_in_HSE06": {"hydrostatic_pressure": {"volume_change_%": [-1.5, 0.0, 1.5], "pressure_GPa": [3.05, 0.0, -3.16], "band_gap_eV": [5.732, 5.718, 5.723], "charge_-1": {"change_in_formation_energy_meV": [264, 0, -272], "mean_distance_from_Sr_to_its_7_nearest_O_Å": [2.362, 2.373, 2.387], "mean_distance_from_H_to_its_1_nearest_O_Å": [0.966, 0.967, 0.968]}, "charge_-3": {"change_in_formation_energy_meV": [352, 0, -304], "mean_distance_from_Sr_to_its_7_nearest_O_Å": [2.388, 2.398, 2.408], "mean_distance_from_H_to_its_2_nearest_Hf_Å": [2.042, 2.049, 2.055]}, "(-1/-3)_above_the_valence_band_eV": [4.536]}, "biaxial_strain_on_(0 0 1)": {"strain_%": [-2.0, -1.0, 0.0, 1.0, 2.0], "stress_GPa": [-8.91, -4.41, 0.0, 4.24, 8.28], "volume_change_per_unit_strain": 1.08, "band_gap_eV": [5.882, 5.782, 5.718, 5.67, 5.63], "rise_of_the_valence_top_beyond_its_mean_slope_meV": [-37, -8, 0, -7, -28], "charge_-1": {"change_in_formation_energy_meV": [663, 323, 0, -305, -595], "mean_distance_from_Sr_to_its_7_nearest_O_Å": [2.351, 2.361, 2.373, 2.386, 2.399], "mean_distance_from_H_to_its_1_nearest_O_Å": [0.967, 0.967, 0.967, 0.967, 0.967]}, "charge_-3": {"change_in_formation_energy_meV": [493, 337, 0, -321, -626], "mean_distance_from_Sr_to_its_7_nearest_O_Å": [2.41, 2.394, 2.398, 2.403, 2.41], "mean_distance_from_H_to_its_2_nearest_Hf_Å": [2.43, 2.083, 2.049, 2.034, 2.025]}}, "uniaxial_stress_along_[1 0 0]": {"strain_%": [-1.0, 0.0, 1.0], "stress_GPa": [-2.48, 0.0, 2.59], "volume_change_per_unit_strain": 0.49, "band_gap_eV": [5.737, 5.718, 5.7], "charge_-1": {"change_in_formation_energy_meV": [124, 0, -135], "mean_distance_from_Sr_to_its_7_nearest_O_Å": [2.371, 2.373, 2.377], "mean_distance_from_H_to_its_1_nearest_O_Å": [0.966, 0.967, 0.967]}, "charge_-3": {"change_in_formation_energy_meV": [183, 0, -189], "mean_distance_from_Sr_to_its_7_nearest_O_Å": [2.399, 2.398, 2.396], "mean_distance_from_H_to_its_2_nearest_Hf_Å": [2.054, 2.049, 2.042]}}}, "run_times": ["HSE06 relaxation and search for lower states of the perfect supercell, in the DFT code (144 atoms): 42 s on one H200.", "HSE06 relaxation and search for lower states, in the DFT code, 3 runs (145 atoms): 42 to 45 s each on one H100.", "HSE06 relaxations and searches for lower states under strain of the perfect supercell, in the DFT code, 2 runs (144 atoms): 76 to 92 s each on one H200.", "HSE06 relaxations and searches for lower states under strain of the perfect supercell, in the DFT code (144 atoms): 138 s on one H100.", "HSE06 relaxations and searches for lower states under strain, in the DFT code, 2 runs (145 atoms): 317 to 337 s each on one H100.", "DD-r²SCAN relaxation and search for lower states of the perfect supercell, in the DFT code (144 atoms): 56 s on one H200.", "DD-r²SCAN relaxation and search for lower states, in the DFT code, 2 runs (145 atoms): 57 to 62 s each on one H100.", "r²SCAN relaxation and search for lower states of the perfect supercell, in the DFT code (144 atoms): 178 s on 16 vCPUs (AMD EPYC).", "r²SCAN relaxation and search for lower states, in the DFT code, 2 runs (145 atoms): 251 to 333 s each on 16 vCPUs (AMD EPYC 9755, Intel Xeon 6975P-C)."]}